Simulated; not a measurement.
{"formula": "Fr4Cu3F10", "space_group": "C2/m", "property": "orbital make-up of the electronic states", "method": {"name": "r²SCAN, with Löwdin's projections of the states", "program": "our DFT code", "known_error": "In our tests on 61 crystals, our DFT code and VASP agreed within 0.05 eV on a centre and 1 point on a share nine times in ten, but another choice of orbitals often changes a share by 10 to 60% of itself, and typically moves a centre by 0.1 eV, or by 0.3 for an early metal's d and 0.7 for a metal's p."}, "notes": ["Our DFT code projects the states on free atoms' orbitals, made orthogonal by Löwdin's method, and our own script averages over energy, so counts and shares are approximate.", "A shell's centre is the mean energy of the middle 80% of its filled states, over all its element's atoms, and its marks are the means around their 10% and 90% points. Its count includes its share of the bonds, so a formally empty shell has one too.", "What a shell has below the lowest energy that is counted, as in the 2s bands of N, O and F, is left out, so its count can be short.", "Energies are from the valence-band top, and states are counted down to −12 eV. A shell may have gaps between its marks, so its centre is a mean and needn't be a level. Weight in a distant band can pull a mark far out, and the centre too.", "The shares of the highest filled and the lowest empty state are means over any states that are degenerate with them. Those within 0.3 eV can differ, since a flatter band nearby can outweigh that state.", "The rest of the states lies in shells that aren't named, such as most elements' outer s, or in no orbital, as between the atoms. Most metals' empty p shells aren't projected on, so their neighbours' counts and shares take in part of that weight.", "The values leave out spin–orbit coupling.", "The remaining notes are on the crystal's structure and ground state.", "Nearly all the compounds of Fr from which the hull is built are copies of like elements' compounds, so a missing competing phase is likelier than usual.", "r²SCAN can choose the wrong magnetic order, or give one to a crystal that really has none."], "caution": "The crystal's structure or ground state is in some doubt; see the notes after the results.", "values": {"filled_shells": {"Cu 3d": {"electrons_per_atom": 9.1, "centre_eV": -2.43, "lower_mark_eV": -5.3, "upper_mark_eV": -1.0}, "F 2p": {"electrons_per_atom": 5.8, "centre_eV": -4.06, "lower_mark_eV": -6.0, "upper_mark_eV": -2.2}}, "shares_within_0.3_eV_of_the_valence_band_top_percent": {"Cu 3d": 74, "F 2p": 24, "the rest": 2}, "shares_within_0.3_eV_of_the_conduction_band_bottom_percent": {"Cu 3d": 75, "F 2p": 19, "the rest": 6}, "shares_of_the_highest_filled_state_percent": {"Cu 3d": 71, "F 2p": 28, "the rest": 1}, "shares_of_the_lowest_empty_state_percent": {"Cu 3d": 76, "F 2p": 16, "the rest": 8}, "other_spins_edge_below_the_valence_band_top_eV": 0.76, "other_spins_edge_above_the_conduction_band_bottom_eV": 2.9, "top_and_bottom_have_opposite_spins": false}, "structure": {"cell": {"a": 14.337, "b": 6.356, "c": 8.062, "beta": 117.51}, "sites": [["Fr", "4i", 0.1884, 0, 0.7852], ["Fr", "4i", 0.4656, 0, 0.7138], ["Cu", "2a", 0, 0, 0], ["Cu", "4i", 0.1963, 0, 0.3181], ["F", "4f", 0.25, 0.25, 0.5], ["F", "4i", 0.0681, 0, 0.3316], ["F", "4i", 0.3146, 0, 0.2792], ["F", "8j", 0.1083, 0.2066, 0.0662]], "relaxed_in": "r²SCAN", "starting_structure": "a guess, made by putting other elements into another crystal's structure, with its cell estimated from like compounds, by learned potentials and a fit to DFT's volumes"}, "ground_state": {"method": "r²SCAN", "program": "our DFT code", "energy_above_hull_meV_per_atom": 4, "magnetic_order": "ferromagnetic", "kind_of_order_is_decided_in_this_method": false}, "notes_on_the_results": {"notes": ["The remaining notes are on the crystal's structure and ground state.", "The magnetic order is undecided, since the lowest states are too close to rank with confidence.", "Without a U, the gap in r²SCAN of a compound with moments on an open d shell can be several times too narrow."]}, "run_times": {"this_property": ["Our DFT code, r²SCAN single point with density of states (17 atoms, 100 k-points, 800-point k-mesh for the density of states, spin-polarised): 3.6 min on 16 vCPUs (Intel Xeon)."]}}